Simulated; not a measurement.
{"reaction": "MoO2Br2 + H2 → Mo(OH)2Br2", "what": "[3+2] addition in the gas: the H–H bond of H2 splits between two oxo ligands, which reduces the Mo.", "about": "One reaction of two uncharged molecules in the gas. The first is a precursor for atomic layer or chemical vapour deposition, a fragment of one or the product of its earlier exchanges, and the other a co-reactant, etchant, by-product or radical that it may meet. Such reactions run where doses overlap, and are only analogues of those on a surface. The reaction was listed by rule, so the same pair may react faster in another way, and its molecules may never have been made. Each is taken as a monomer, though some, such as BH3 and many of Al's, dimerise. Formulas show which atoms are joined, and no multiple bonds.", "method": {"program": "PySCF 2.15.1, in Gaussian basis sets with density fitting. Elements beyond Kr have scalar-relativistic core potentials, and lighter ones no relativity.", "search": "The learned potential OrbMol-v2 searched each molecule's shapes, conformers and spins. It sought the path from random guesses with the bonds half made, and by drawing the free molecules together, and followed each saddle down on both sides. Isomers of one complex are taken to interconvert freely.", "structures": "The lowest few forms of each molecule and the lowest path's saddles were relaxed in ωB97X-D3(BJ), in def2-TZVP with def2-SVP on C and H. So were that path's intermediates, and the reactants' complex and the deepest one where the potential binds them by over 34 kJ/mol, in one whole spin. That functional also gave the harmonic vibrations (by finite differences), the dipoles, the Mayer bond orders and the Hirshfeld charges, whose free atoms are spherical, spin-restricted Hartree–Fock ones.", "energies": "Single points on those structures in def2-TZVPD, with no counterpoise correction. ωB97M-V is the main method, and each molecule has the spin that is lowest in it. Open shells are unrestricted, and so is a singlet saddle, pair's complex or molecule with a partly filled d shell, where ωB97X-D3(BJ) finds that lower. Those states were tested for stability only in that functional, from which the others start. The d⁰ molecules of Cr, Ru and Os were tested too, unless a doubt says otherwise, but are taken as open shells only where all four functionals prefer that by 8 kJ/mol or more, since exact exchange favours it. Other singlet molecules are restricted and untested. r²SCAN has no exact exchange, and usually puts barriers too low. Spin–orbit coupling is left out, but for the levels of free O, OH and halogen atoms, which are from separate first-order PBE0 runs in our DFT code.", "CCSD(T)": "On restricted Hartree–Fock orbitals with a frozen core, in def2-TZVPP, plus MP2's change on going to def2-QZVPP. It isn't extrapolated to a complete basis. Transition metals' outer s and p shells, and the d shells of Ga to Br and In to I, are correlated in these valence bases with no counterpoise correction, which overbinds their saddles and complexes (by up to 26 kJ/mol, or 39%, in a few tests in MP2).", "thermal_terms": "Ideal gases at 1 bar, of rigid rotors with unscaled harmonic vibrations, each in one conformer. The entropy of modes under about 100 cm⁻¹ is damped by Grimme's formula. All the methods share these terms.", "rates": "Transition-state theory from the free reactants over each saddle, with Eckart's tunnelling. That is in series with their meeting, as hard spheres 5 Å across, and with the products' parting, by detailed balance with such a meeting (or for a single product, with its falling apart at kT/h). They're forward rates, in the limit of high pressure, with any complex in a steady state. An error of 10 kJ/mol changes one eightfold at 300 °C. The shared entropies' error can be tenfold too, and isn't in the spread."}, "known_errors": ["Against measurements on small molecules, ωB97M-V missed three of our five marks. Its reaction enthalpies are off by 7 kJ/mol on average (8%) in 27 cases with no transition metal, which passed, and by 20 (24%) in 14 with one, which missed. Its 16 rates of abstraction are off threefold on average, which passed. Its 12 other rates are off twentyfold, and their changes between like cases by 106%, which missed. The worst are its only two of transition metals: Ti(NMe2)4 with NH3 is ten million times too slow, for no known reason, and Fe(CO)4 with H2, which changes spin, 20,000 times too fast. Its 20 activation energies are off by 7 kJ/mol (42%), which missed. In that order CCSD(T), which lacks that Ti case, is off by 6%, 16%, elevenfold, eightfold and 21%. Four more cases have no calculated rate. Nearly all the rates are of silanes and germanes, and none is of Mo, W, Ru, Rh or Ir, nor of an exchange between centres, a silylation, an addition to an oxo or a transfer of O.", "In 47 random cases with a rate, most of them small, a separate search from other random starts gave one over ten times higher in 1 (2%), by 300,000 times, and over ten times lower in 2.", "DFT refines only the potential's lowest saddle for a stage, unless that fails. "], "molecules": {"MoO2Br2": {"spin": "singlet", "charges_e": ["Mo +0.83"], "dipole_D": 1.25, "symmetry_number": 2}, "H2": {"spin": "singlet", "reacting_bonds": ["H–H 0.76 Å, order 1.00"], "dipole_D": 0.0, "symmetry_number": 2}, "Mo(OH)2Br2": {"spin": "triplet", "other_spins_over_it_kJ_mol": {"singlet, as one determinant that mixes spins (⟨S²⟩ is 1.00 in ωB97M-V), so the pure spin's gap can be twice this": {"ωB97M-V": 36.2, "PW6B95-D3(BJ)": 32.8, "PBE0-D3(BJ)": 35.6, "r²SCAN-D4": 41.9}}, "reacting_bonds": ["H–O 0.97 Å, order 0.93"], "charges_e": ["Mo +0.71"], "dipole_D": 1.82, "symmetry_number": 1}}, "the_parted_bond_in_the_product": "H–H 4.20 Å, order 0.00", "reaction_enthalpy_at_298_K_kJ_mol": {"ωB97M-V": -16.2, "PW6B95-D3(BJ)": 8.1, "PBE0-D3(BJ)": -1.5, "r²SCAN-D4": 51.2, "CCSD(T)": 46.1, "range": "67.4 kJ/mol, 274% of their mean size", "signs": "differ"}, "of_which_zero_point_kJ_mol": 25.4, "reaction_entropy_at_298_K_J_mol_K": -88.6, "ωB97M-V_reaction_free_energy_at_1_bar_kJ_mol": {"100 °C": 17.2, "200 °C": 26.6, "300 °C": 36.0, "400 °C": 45.5}, "paths": [{"whole_spin": "singlet", "tries": 192, "path": "The lowest found. A lower one may exist.", "stages": [{"saddle_between": "the reactants' complex and the product, by descents in DFT", "imaginary_mode_cm-1": "2049i", "enthalpy_over_the_free_reactants_at_298_K_kJ_mol": {"ωB97M-V": 213.5, "PW6B95-D3(BJ)": 208.5, "PBE0-D3(BJ)": 193.8, "r²SCAN-D4": 197.3, "CCSD(T)": 208.6, "range": "19.7 kJ/mol, 10% of their mean size", "signs": "agree"}, "of_which_zero_point_kJ_mol": 7.9, "entropy_at_298_K_J_mol_K": -126.8, "parting": ["H–H 1.08 Å, order 0.42"], "forming": ["H–O 1.27 Å, order 0.45", "H–O 1.27 Å, order 0.45"], "other_bonds_between_the_two": ["Mo–H 2.39 Å, order 0.18", "Mo–H 2.39 Å, order 0.18"], "charge_on_the_first_reactants_atoms_e": -0.1, "structure_Å": "Mo 0.00 0.00 0.00; Br -0.86 1.84 -1.24; Br 2.32 -0.51 -0.06; O -0.59 0.03 1.63; O -0.96 -1.43 -0.25; H -1.52 -1.63 0.87; H -1.36 -0.98 1.71"}]}, {"whole_spin": "triplet", "tries": 240, "path": "None was found, which doesn't show that the reaction is slow."}], "rates": {"whole_spin": "singlet", "caution": "Some of these results are doubtful; see the notes after them.", "°C": [100, 200, 300, 400], "log10_rate_constant_cm3_per_molecule_and_s": {"ωB97M-V": [-40.2, -35.4, -31.7, -28.9], "PW6B95-D3(BJ)": [-39.6, -34.9, -31.2, -28.5], "PBE0-D3(BJ)": [-37.6, -33.3, -29.9, -27.4], "r²SCAN-D4": [-38.3, -33.7, -30.2, -27.7], "CCSD(T)": [-39.8, -34.9, -31.2, -28.5], "range": [2.6, 2.1, 1.8, 1.5]}, "ωB97M-V_log10_chance_per_collision": [-31.4, -26.7, -23.0, -20.2], "ωB97M-V_limited_at_300_°C_by": "a saddle", "ωB97M-V_tunnelling_factor_at_the_highest_saddle": [540.0, 12.0, 4.1, 2.6], "notes_on_the_results": {"caution": ["The triplet path has no rate, and may lie lower, so the real rate may be far higher than the one given."]}}, "doubts": ["A single product has to lose its energy in collisions, so at a reactor's low pressure the rate can be far lower, or the product may fall apart in another way.", "Some of these results are doubtful; see the notes after them."], "notes_on_the_results": {"doubts": ["The rate is the singlet path's, which the products in their lowest spins can reach only by a change of spin. That crossing wasn't calculated, and can make it far slower, unless they can first form in that spin at little cost.", "The triplet path has no rate, and may lie lower, so the real rate may be far higher than the one given."]}, "run_times": ["search over shapes, conformers and spins, with the learned potential OrbMol-v2, 3 runs (2 to 7 atoms): 12 to 61 s each on 4 vCPUs (AMD EPYC, Intel Xeon).", "ωB97X-D3(BJ) relaxations and vibrations, and single points in four functionals, in PySCF (5 atoms): 280 s on 8 vCPUs (AMD EPYC).", "ωB97X-D3(BJ) relaxations and vibrations, and single points in four functionals, in PySCF (2 atoms): 8 s on 4 vCPUs (AMD EPYC).", "ωB97X-D3(BJ) relaxations and vibrations, and single points in four functionals, in PySCF (7 atoms): 4,063 s on 16 vCPUs (AMD EPYC).", "search for a reaction's path, with the learned potential OrbMol-v2, 4 runs (7 atoms): 128 to 212 s each on 16 vCPUs (AMD EPYC, Intel Xeon).", "ωB97X-D3(BJ) saddle search and vibrations, and single points in four functionals, in PySCF (7 atoms): 909 s on 8 vCPUs (AMD EPYC).", "CCSD(T) in a triple-zeta basis, and MP2 in that and a quadruple-zeta one, in PySCF, 2 runs (7 atoms): 590 to 3,998 s each on 16 vCPUs (AMD EPYC, Intel Xeon).", "CCSD(T) in a triple-zeta basis, and MP2 in that and a quadruple-zeta one, in PySCF (5 atoms): 796 s on 8 vCPUs (AMD EPYC).", "CCSD(T) in a triple-zeta basis, and MP2 in that and a quadruple-zeta one, in PySCF (2 atoms): 4 s on 4 vCPUs (AMD EPYC)."]}